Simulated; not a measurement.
{"what": "One Ar atom of 25 eV hits Si(100)-(2×1), with one H on each dimer atom, after 3.4 exchanges per nm² of H for Cl, along the normal, as an ion from a plasma would", "aimed_at": "a point 0.1 Å from the highest Si atom", "series": "Other records change one of the energy, the projectile, the angle, the aim and the surface.", "method": "Born–Oppenheimer dynamics on r²SCAN forces from plane-wave PAW DFT in VASP, at a cutoff of 400 eV, with the PAW files Si_GW, H_GW, Cl_h and Ar_GW, the Γ point, Gaussian smearing of 0.08 eV and no dipole correction. Our script moved the atoms by velocity Verlet, with a varying time step. The slab was relaxed in r²SCAN, to forces of 0.03 eV/Å, and starts at rest, with no thermal or zero-point motion. The Ar arrives as a neutral atom with 25 eV far from the surface, and stands for an ion that has been neutralised on its way in. The atoms at the slab's back are on weak springs, with friction and a mass of at least 16 daltons, so that they take up the shock as a deep solid would. Atoms over 6.1 Å to the side of the first contact have a weaker friction, which takes up what would have spread sideways, unless the projectile has touched them or they're off their sites. Spin-polarised states are tried as atoms come loose. They're also tried every 70 steps while a bond is broken. From 314 fs on, up to 32 more trials come every four steps while a recoil of B, C, N, O, S, Se, Mo or W that has been torn from its bonds has no moment, or has come back with a high spin (when a lower one is tried), and up to 20 of them every ten steps while a bond is broken and there's no spin. A torn recoil counts as loose. If a trial's state is lower, and the atom or group that gains the moment is loose, that gets the difference back as motion, having been pulled back by too high a state. Otherwise the difference is lost. Whatever comes clear of the slab is taken out of the cell, and its energy is corrected for the rest of its way by calculating it and the slab apart. The run ends 60 fs after the last atom had 1 eV or was on its way out, or at a limit of time or steps. It goes on for up to 510 fs after the hardest collision while a halogen, or a projectile heavier than He, is driven in and most of the energy is potential, since it may then rebound. This one reached its limit at 488 fs, and was continued while something was on its way out, for up to half as long again. If a bond has changed, an atom other than H is over 2 Å from its place, or the slab has gained or lost an atom, it's then relaxed with its back held, which is a sudden quench.", "surface": "The slab was cut from the bulk crystal, with 7 atomic layers and an H-capped back. The lowest 2 layers and their H are held. This is the flat monohydride, whereas a wafer that was last cleaned in HF is rougher and richer in H. The modified layer is the lowest of 6,006 structures that a search on learned potentials tried, of which r²SCAN+rVV10 in our DFT code relaxed and ranked the best. It needn't be the form that a plasma leaves. For this impact it was repeated sideways, to 2 times the area and thickened by 2.7 Å of its crystal. The cell is Si₁₄₄Cl₈H₄₀, over 236 Å², and 13.6 Å thick. Here only 64 atoms count as its back, and the rest are free. Before the impact, as judged by distance, 8 of the cell's 8 Cl atoms are already bonded to the host (as 8 SiCl).", "known_errors": "This is one trajectory, and no yield or mean. The first collision changes smoothly with the aim and the energy, but what leaves and what damage stays can change wholly with a shift of a few tenths of an Å, as a real surface's vibrations would bring. The surface is undamaged, where one under a plasma is soon disordered. The electrons stay in their ground state, so an ion's neutralisation energy and any heating of the electrons are left out. Along the part of its path that lies no more than 1 Å outside the slab, Lindhard and Scharff's formula puts the projectile's loss to them at 0.8 eV (3% of its energy), which is only a rough guide for so slow an atom. The usual cells' sizes and frictions were tested with the learned potential NEP89 and a ZBL repulsion, on 780 impacts of Ar at 25 to 75 eV on 13 surfaces, against cells of about 800 to 1,500 atoms, which for the amorphous ones were wider but no deeper. The projectile's fate was the same in 97%, and the energy that it kept differed by a mean 0.4% of the impact's. Where either cell lost an atom off its top, both lost as many in about 70%. The counts of broken bonds differed by 28% of their mean. This sort of impact hasn't been checked against measurements.", "doubts": ["Some of these results are doubtful; see the notes after them."], "depths": "Depths count down from the host's top, which is the highest atom of its own elements in the slab at rest, outside any loose molecule, and are negative above that. Bonds are judged by distance.", "first_atoms_near_the_line_of_flight_in_r²SCAN": [{"atom": "H", "depth_Å": -1.38, "off_the_line_by_Å": 0.59, "bonded_to": "1 Si", "its_shortest_bond_Å": 1.49, "Bader_charge_e": -0.6}, {"atom": "Si", "depth_Å": 0.0, "off_the_line_by_Å": 0.1, "bonded_to": "3 Si and 1 H", "its_shortest_bond_Å": 1.49, "Bader_charge_e": 0.69}, {"atom": "Si", "depth_Å": 1.24, "off_the_line_by_Å": 1.93, "bonded_to": "4 Si", "its_shortest_bond_Å": 2.35}, {"atom": "Si", "depth_Å": 4.04, "off_the_line_by_Å": 1.17, "bonded_to": "4 Si", "its_shortest_bond_Å": 2.33}], "outcome_in_r²SCAN": "The Ar is reflected, and keeps 0.73 eV (2.9% of its energy). Nothing else leaves within 568 fs. Once relaxed, atoms of the slab that have moved by over 1 Å: 1 H (it began 1.4 Å above the host's top). The furthest move is 7.43 Å. Bonds between its remaining atoms that are broken: 1 Si–H and 1 Si–Si. New ones: 2 Si–H (1.57 to 1.59 Å).", "the_trajectory_in_r²SCAN": {"fs": 568, "steps": 465, "the_projectile's_greatest_depth_Å": -0.67, "its_closest_approaches_Å": {"H": 1.72, "Si": 1.58}, "falls_to_a_lower_electronic_state": ["0.35 eV at 84 fs"], "what_came_clear": [{"what": "Ar", "through": "the top", "clear_after_fs": 568, "kinetic_energy_far_away_eV": 0.73, "degrees_from_the_normal": 32, "turned_by_degrees": 148, "cost_of_the_rest_of_its_way_when_taken_out_eV": 0.01}], "greatest_kinetic_energy_of_one_of_the_slab's_atoms_eV": {"Si": {"in_the_trajectory": 14.46, "from_a_head-on_collision_of_two_free_atoms": 24.24}, "H": {"in_the_trajectory": 2.26, "from_a_head-on_collision_of_two_free_atoms": 2.4}, "Cl": {"in_the_trajectory": 0.63, "from_a_head-on_collision_of_two_free_atoms": 24.91}}, "where_the_energy_is_at_the_end_eV": {"the_motion_of_all_that_left": 0.73, "the_motion_of_all_that_stayed": 6.5, "potential_energy": 9.24, "taken_up_by_friction": 8.38, "lost_in_changes_of_electronic_state": 0.35, "lost_by_the_total's_error": -0.2}, "some_steps": {"columns": ["fs", "the projectile's depth, Å", "its kinetic energy, eV", "its nearest atom, Å", "the slab's kinetic energy, eV", "the potential energy, eV"], "rows": [[1.2, -4.28, 25.01, "H 2.96", 0.0, -0.01], [7.1, -3.63, 24.88, "H 2.34", 0.0, 0.12], [13.1, -2.98, 23.91, "H 1.84", 0.1, 0.99], [19.6, -2.3, 20.62, "H 1.88", 1.8, 2.58], [26.2, -1.67, 16.64, "Si 1.81", 2.25, 6.11], [32.0, -1.22, 7.08, "Si 1.58", 6.34, 11.61], [36.1, -1.04, 2.34, "Si 1.71", 12.62, 10.04], [76.5, -0.68, 0.25, "Si 3.12", 8.15, 16.65], [197.6, -0.84, 0.37, "Cl 3.37", 7.9, 15.14], [319.9, -1.61, 0.35, "H 2.34", 10.7, 10.5], [462.9, -3.62, 0.74, "Cl 3.61", 7.28, 11.03], [559.0, -5.17, 0.75, "Cl 4.00", 6.35, 9.58]]}}, "the_hardest_collision": {"about": "The step with the greatest force on the projectile, before anything had left. Its potential energy counts from the slab at rest and the projectile far away, and is a single point in each method on r²SCAN's structures. ", "fs": 32.0, "depth_Å": -1.22, "nearest_atom": "Si", "distance_Å": 1.58, "r²SCAN_force_eV_per_Å": 30.3, "the_projectile's_kinetic_energy_eV": 7.08, "potential_energy_eV": {"r²SCAN": 11.61, "r²SCAN+rVV10": 11.44, "PBEsol": 10.87, "RPBE": 12.02}, "the_methods'_spread": "1.15 eV, which is 5% of the impact's energy"}, "afterwards": {"about": "The slab was relaxed in r²SCAN to forces of 0.02 eV/Å, which can leave a few tenths of an eV of strain. The lasting energy is that of this slab, and of each atom or group that was taken out, relaxed and at rest, over the untouched slab's and the free projectile's. The other methods' are single points on r²SCAN's structures. One k-point couples the damage to its periodic images, so each method's value includes +0.01 eV, by which a shifted 2×2 mesh changes r²SCAN's on the same structures.", "lasting_energy_eV (negative is downhill)": {"r²SCAN": 2.73, "r²SCAN+rVV10": 2.71, "PBEsol": 2.43, "RPBE": 2.62}, "methods_on_its_sign": "they agree", "starting_places_with_no_like_atom_within_1_Å": "1 H", "the_furthest_moves_of_over_1_Å": ["H from -0.48 0.35 1.38 to -4.06 5.04 -3.12"]}, "starting_structure": {"about": "36 atoms at and beneath the first contact, relaxed in r²SCAN. All places are in Cartesian Å, with x and y from the aim, and z from the host's top. The line of flight crosses x = y = 0 at z = 0.00.", "cell": [[10.872, 10.872, 0.0], [-10.872, 10.872, 0.0], [0.0, 0.0, 27.6]], "r²SCAN_gap_on_these_k-points_eV": 1.28, "atoms": ["Cl -3.29 -2.27 1.91", "Cl 4.82 0.49 1.91", "Cl -0.62 -4.94 1.91", "Cl 2.14 3.17 1.90", "H 1.99 -2.12 1.39", "H -3.44 3.32 1.39", "H -0.48 0.35 1.38", "Si -0.09 -0.03 0.00", "Si 1.61 -1.74 0.00", "Si -3.83 3.70 0.00", "Si 2.62 2.69 -0.05", "Si -2.81 -2.75 -0.05", "Si 4.33 0.98 -0.05", "Si -1.10 -4.46 -0.05", "Si 3.39 -0.82 -1.23", "Si 0.70 -3.52 -1.23", "Si -2.04 4.61 -1.23", "Si -4.74 1.91 -1.23", "Si 0.82 1.75 -1.24", "Si -1.88 -0.95 -1.24", "Si 3.56 4.49 -1.24", "Si -4.61 -3.69 -1.24", "Si -0.61 3.19 -2.47", "Si -3.32 0.48 -2.47", "Si 4.83 -2.25 -2.47", "Si 2.12 -4.96 -2.47", "Si 2.12 0.47 -2.73", "Si -0.60 -2.25 -2.73", "Si 0.76 4.55 -3.86", "Si -4.67 -0.89 -3.86", "Si -1.96 1.83 -3.87", "Si 0.76 -0.89 -4.04", "Si 3.48 1.83 -4.05", "Si -1.96 -3.61 -4.05", "Si -0.62 0.50 -5.31", "Si 2.15 -2.28 -5.31"]}, "notes_on_the_results": {"doubts": ["The run reached its limit of steps at 488 fs, and was stopped at 568, so more might yet have happened."]}, "run_times": ["r²SCAN relaxation in VASP (192 atoms): 1,241 s on 32 vCPUs (AMD EPYC).", "single points of a free atom or molecule in VASP, in several spin states (r²SCAN) (1 atoms): 32 s on 16 vCPUs (AMD EPYC).", "a leg of a r²SCAN trajectory in VASP, 13 runs (193 atoms): 2,876 to 7,791 s each on 32 vCPUs (AMD EPYC, Intel Xeon).", "single points in VASP (r²SCAN, r²SCAN+rVV10, PBEsol, RPBE), 3 runs (192 to 193 atoms): 565 to 712 s each on 32 vCPUs (AMD EPYC, Intel Xeon).", "single points of a free atom or molecule in VASP, in several spin states (r²SCAN, r²SCAN+rVV10, PBEsol, RPBE) (1 atoms): 54 s on 16 vCPUs (AMD EPYC).", "r²SCAN relaxation in VASP, after an impact (192 atoms): 1,628 s on 32 vCPUs (Intel Xeon).", "single point in VASP (r²SCAN), 2 runs (192 atoms): 470 to 476 s each on 32 vCPUs (Intel Xeon).", "r²SCAN single point in VASP, with Bader's charges by critic2 (192 atoms): 249 s on 32 vCPUs (AMD EPYC)."]}